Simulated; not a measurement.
{"property": "segregation of a dopant, solute or vacancy to a planar fault", "host": "SiC", "host_structure": "4H", "fault": "quadruple Shockley stacking fault (4,4) on (0 0 0 1)", "guest": "P on a site of Si, at a charge of +1", "series": ["Guests on sites of Si at the quadruple Shockley stacking fault (4,4) on (0 0 0 1) in 4H-SiC"], "definition": "A segregation energy is that of the cell with the guest at a site, less that with it at the reference, 13.5 Å from the fault's middle. A negative one means that the fault binds the guest. The fault's numbers are Zhdanov's, counted towards the Si face. The cell has a uniform background of opposite charge, and no free carriers. The record is for this charge alone, which needn't be the stable one. The fault is polar: in r²SCAN an electron's potential energy steps by −0.251 eV across it, as the height rises towards the cation face. So a positive guest lies 0.251 eV higher anywhere above the fault, until free carriers screen the step. Its energies are shifted to count from the crystal on the other side, with the repeated cell's own field taken out. Every method takes r²SCAN's step, so they agree more than they otherwise would. The perfect crystal has two unlike sites, and the reference is the lower, which is cubic. Far from the fault the hexagonal one lies 0.047 eV higher in r²SCAN, and that much of such a site's energy isn't the fault's doing.", "method": "r²SCAN in VASP 6.6.1, with plane waves and PAW, in a fixed periodic cell of 288 sites, in which the faults lie 30 Å apart and the guest 10.7 Å from its images. The learned potential PET-MAD, which knows no charge, relaxed 24 starts, with the guest or its neighbours pushed off each site. r²SCAN relaxed every atom, from each ideal site, shaken and without symmetry. It took the PAW files C, Si and P, and our own optimiser moved the atoms. Any Bader charges are critic2's, on VASP's grid, and any moments are within the PAW spheres. The plane waves had a cutoff of 500 eV, with Gaussian smearing of 0.01 eV, and energies are taken to zero width. The k-mesh was 2×2×1, shifted off Γ. Each final structure was run with and without spin, unless it had closed shells and a gap of over 0.4 eV, and the lower state kept. HSE06 and PBEsol repeated the main sites as single points on r²SCAN's structures, at 500 and 500 eV. The structures were scaled by 1.001 for PBEsol, which brings the pure host to that functional's own volume. HSE06 began from r²SCAN's spin, at the one k-point (¼, ¼, ¼) and with a coarser grid for the orbitals, and its energies add r²SCAN's change from those to its own mesh and grid. There is no spin–orbit coupling, and no vibration or temperature. Neighbours are listed out to 2.30 Å, or to 1.22 times the nearest one's distance if that is more. The clean fault's and the perfect crystal's values are from smaller cells, with their own meshes and cutoffs. VASP's warning BRMIX is harmless where it comes from starting a charged cell with neutral atoms' densities.", "known_errors": "No segregation energy has been checked against a measurement. Wider or longer cells moved ten guests' energies by 0.003 eV (3%) on average, and at most by 0.019. A search with about three times the starts, and harder shakes, changed one of 32 cases drawn at random by over 0.01 eV: an interstitial H, by 0.08. None of those guests had a lone pair. Any checks and tests that are quoted were made in another program, our DFT code, on like cells. On 33 cases in semiconductors, the two programs' segregation energies differed on average by 0.005 eV (2%) in r²SCAN and 0.004 (2%) in HSE06, and at most by 0.04 of 1.5 eV.", "segregation_energy_on_the_site_nearest_the_fault's_middle_eV": {"r2SCAN": 0.172, "HSE06": 0.174, "PBEsol": 0.171}, "agreement": "The methods agree on the sign. They span 0.003, or 2% of their mean size.", "lowest_site_near_the_fault": {"height_ang": -3.46, "segregation_energy_eV": {"r2SCAN": 0.099, "HSE06": 0.099, "PBEsol": 0.098}}, "sites": [{"height_ang": -0.95, "segregation_energy_eV": {"r2SCAN": 0.172, "HSE06": 0.174, "PBEsol": 0.171}, "r2SCAN": {"without_the_guest": {"stacking": "hexagonal", "neighbours_ang": "3 C at 1.885, 1 C at 1.893"}, "neighbours_ang": "3 C at 1.820, 1 C at 1.828", "move_off_the_site_ang": 0.0, "bader_charge_e": 2.1, "gap_on_a_mesh_that_misses_the_band_edges_eV": 2.2}}, {"height_ang": 1.57, "segregation_energy_eV": {"r2SCAN": 0.123, "HSE06": 0.123, "PBEsol": 0.122}, "r2SCAN": {"without_the_guest": {"stacking": "cubic", "neighbours_ang": "4 C at 1.884"}, "neighbours_ang": "4 C at 1.817", "move_off_the_site_ang": 0.0, "bader_charge_e": 2.1, "gap_on_a_mesh_that_misses_the_band_edges_eV": 2.18}}, {"height_ang": -3.46, "segregation_energy_eV": {"r2SCAN": 0.099, "HSE06": 0.099, "PBEsol": 0.098}, "r2SCAN": {"without_the_guest": {"stacking": "cubic", "neighbours_ang": "4 C at 1.884"}, "neighbours_ang": "4 C at 1.818", "move_off_the_site_ang": 0.0, "bader_charge_e": 2.1, "gap_on_a_mesh_that_misses_the_band_edges_eV": 2.15}}, {"height_ang": 4.09, "segregation_energy_eV": {"r2SCAN": 0.161}, "r2SCAN": {"without_the_guest": {"stacking": "cubic", "neighbours_ang": "3 C at 1.883, 1 C at 1.888"}, "neighbours_ang": "4 C at 1.819", "move_off_the_site_ang": 0.0, "bader_charge_e": 2.1, "gap_on_a_mesh_that_misses_the_band_edges_eV": 2.07}}, {"height_ang": -13.53, "role": "the reference", "stands_at_eV": 0.0, "r2SCAN": {"without_the_guest": {"stacking": "cubic", "neighbours_ang": "4 C at 1.884"}, "neighbours_ang": "4 C at 1.817", "move_off_the_site_ang": 0.0, "bader_charge_e": 2.1, "gap_on_a_mesh_that_misses_the_band_edges_eV": 2.5}}, {"height_ang": 14.15, "segregation_energy_eV": {"r2SCAN": 0.298}, "r2SCAN": {"without_the_guest": {"stacking": "hexagonal", "neighbours_ang": "3 C at 1.885, 1 C at 1.892"}, "neighbours_ang": "3 C at 1.820, 1 C at 1.829", "move_off_the_site_ang": 0.0, "bader_charge_e": 2.1, "gap_on_a_mesh_that_misses_the_band_edges_eV": 2.44}}], "clean_fault_r2SCAN": {"energy_mJ_per_m2": -4.2, "expansion_along_the_normal_ang": -0.015, "volume_for_each_site_ang3": 10.31}, "perfect_crystal_r2SCAN": {"space_group": "P6_3mc (186)", "unstrained_cell_to_which_the_indices_refer": {"a_ang": 3.076, "b_ang": 3.076, "c_ang": 10.071, "alpha": 90.0, "beta": 90.0, "gamma": 120.0}, "bulk_modulus_at_fixed_shape_and_sites_GPa": 228, "unstrained_gap_on_its_own_denser_mesh_eV": 2.61}, "structures_r2SCAN": {"about": "The atoms are those nearest the guest, in Å from it, with z along the fault's normal.", "cell_ang": [[9.228, -5.328, 0.0], [0.0, 10.655, 0.0], [0.0, 0.0, 30.199]], "at_a_height_of_-0.95_ang": ["P 0.000 0.000 0.000", "C -1.484 -0.857 -0.610", "C 0.000 1.714 -0.610", "C 1.485 -0.857 -0.610", "C 0.000 0.000 1.828", "Si 3.080 0.017 0.013", "Si -1.526 -2.676 0.013", "Si 1.526 -2.676 0.013", "Si -3.080 0.017 0.013", "Si -1.555 2.659 0.013", "Si 1.555 2.660 0.013", "Si -1.528 -0.882 -2.535", "Si 1.528 -0.882 -2.535", "Si -1.552 -0.896 2.516", "Si 0.000 1.765 -2.535", "Si 0.000 1.793 2.516", "Si 1.553 -0.896 2.516"], "at_the_reference": ["P 0.000 0.000 0.000", "C -1.484 0.856 -0.606", "C 0.000 -1.713 -0.606", "C 1.483 0.856 -0.607", "C 0.000 0.000 1.818", "Si 1.526 2.676 0.009", "Si 3.080 -0.016 0.009", "Si -1.527 2.676 0.009", "Si -1.554 -2.660 0.008", "Si 1.554 -2.660 0.008", "Si -3.081 -0.016 0.009", "Si -1.553 -0.897 2.513", "Si 0.000 1.793 2.513", "Si 1.552 -0.897 2.513", "Si -1.530 0.883 -2.538", "Si 0.000 -1.766 -2.538", "Si 1.530 0.883 -2.538", "C 0.000 0.000 -3.160"]}, "run_times": ["r²SCAN relaxation of the perfect crystal, in VASP (8 atoms): 614 s on 16 vCPUs (AMD EPYC).", "r²SCAN relaxation of a fault, with single points of it and of the perfect crystal, in VASP, 2 runs (24 to 48 atoms): 314 to 863 s each on 32 vCPUs (AMD EPYC).", "a search of a guest's sites and forms on the learned potential PET-MAD (288 atoms): 169 s on 16 vCPUs (AMD EPYC).", "r²SCAN runs of the wide cell without a guest, in VASP, 2 runs (288 atoms): 896 to 7,071 s each on 32 vCPUs (AMD EPYC).", "r²SCAN relaxation and single point of a guest at one site, in VASP, 6 runs (288 atoms): 4,580 to 5,860 s each on 32 vCPUs (AMD EPYC).", "HSE06 single points on r²SCAN's structures, in VASP, 4 runs (288 atoms): 2,437 to 3,788 s each on 32 vCPUs (AMD EPYC).", "PBEsol search for the perfect crystal's volume, in VASP (8 atoms): 41 s on 16 vCPUs (AMD EPYC).", "PBEsol single points on r²SCAN's structures, in VASP, 4 runs (288 atoms): 395 to 599 s each on 32 vCPUs (AMD EPYC, Intel Xeon)."]}